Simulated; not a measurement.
{"formula": "SrGaPO", "space_group": "P6_3mc", "property": "band gap", "method": {"name": "HSE06, without phonons or spin–orbit coupling, but for the values that name the coupling", "program": "dft", "known_error": "In our tests on 150 semiconductors to which it gave 1 to 4 eV, HSE06 missed the measured gap by 0.3 eV on average, and was up to about 1 eV too narrow in ionic ones."}, "structure": {"cell": {"a": 3.932, "c": 11.705}, "sites": [["Sr", "2b", "1/3", "2/3", 0], ["Ga", "2a", 0, 0, 0.2289], ["P", "2b", "1/3", "2/3", 0.2979], ["O", "2a", 0, 0, 0.0703]], "relaxed_in": "r²SCAN", "starting_structure": "a guess, made by putting other elements into another crystal's structure, and relaxing or resizing it with learned potentials"}, "values": {"band_gap_eV": 2.81, "gap_type": "indirect", "valence_top_at": "Γ", "conduction_bottom_at": "M", "least_direct_gap_eV": 2.87, "least_direct_gap_at": "Γ", "band_gap_with_spin_orbit_eV": 2.78}, "ground_state": {"method": "r²SCAN", "program": "dft", "energy_above_hull_meV_per_atom": 0, "band_gap_eV": 2.38, "magnetic_order": "none"}, "notes_on_the_results": {"notes": ["The gap with spin–orbit coupling is HSE06's, less the 0.03 eV that the coupling takes from the gap in r²SCAN on this structure."]}, "run_times": {"this_property": ["HSE06 single point (8 atoms, 72 k-points): 9 s on 16 vCPUs (AMD EPYC).", "r²SCAN+SOC single point with band energies (8 atoms, 72 k-points, with a search for the band edges over many further k-points): 15 s on 16 vCPUs (AMD EPYC).", "Together these used 6.4 vCPU-minutes.", "Of these, the runs added for a study of the band edges with spin–orbit coupling (methods run: r²SCAN+SOC) used 4.0 vCPU-minutes.", "A calculation may also rest on runs that weren't added for it."]}}